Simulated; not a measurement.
{"formula": "Li3Cm(BO3)2", "space_group": "P2_1/c", "property": "orbital make-up of the electronic states", "method": {"name": "r²SCAN, with Löwdin's projections of the states", "program": "our DFT code", "known_error": "In our tests on 61 crystals, our DFT code and VASP agreed within 0.05 eV on a centre and 1 point on a share nine times in ten, but another choice of orbitals often changes a share by 10 to 60% of itself, and typically moves a centre by 0.1 eV, or by 0.3 for an early metal's d and 0.7 for a metal's p."}, "notes": ["Our DFT code projects the states on free atoms' orbitals, made orthogonal by Löwdin's method, and our own script averages over energy, so counts and shares are approximate.", "A shell's centre is the mean energy of the middle 80% of its filled states, over all its element's atoms, and its marks are the means around their 10% and 90% points. Its count includes its share of the bonds, so a formally empty shell has one too.", "What a shell has below the lowest energy that is counted, as in the 2s bands of N, O and F, is left out, so its count can be short.", "Energies are from the valence-band top, and states are counted down to −12 eV. A shell may have gaps between its marks, so its centre is a mean and needn't be a level. Weight in a distant band can pull a mark far out, and the centre too.", "In reality the 5f states of Cm are much changed by spin–orbit coupling and by correlation, which are left out, so their figures are only a rough guide.", "The shares of the highest filled and the lowest empty state are means over any states that are degenerate with them. Those within 0.3 eV can differ, since a flatter band nearby can outweigh that state.", "The rest of the states lies in shells that aren't named, such as most elements' outer s, or in no orbital, as between the atoms. Most metals' empty p shells aren't projected on, so their neighbours' counts and shares take in part of that weight.", "The d shell of Cm is wide enough to take in part of the neighbours' states, so its weight in the filled states can be too high.", "The remaining notes are on the crystal's structure and ground state.", "Nearly all the compounds of Cm from which the hull is built are copies of like elements' compounds, so a missing competing phase is likelier than usual.", "The gap in r²SCAN is typically 20 to 30% too narrow, by our tests.", "With spin–orbit coupling a gap in r²SCAN is usually too narrow, so it needn't be nearer the real one than the gap without.", "r²SCAN can choose the wrong magnetic order, or give one to a crystal that really has none."], "caution": "The crystal's structure or ground state is in some doubt; see the notes after the results.", "structure": {"cell": {"a": 8.874, "b": 6.412, "c": 10.166, "beta": 117.35}, "sites": [["Li", "4e", 0.1075, 0.2418, 0.4764], ["Li", "4e", 0.2017, 0.5621, 0.166], ["Li", "4e", 0.3375, 0.7208, 0.5438], ["Cm", "4e", 0.3157, 0.0274, 0.2982], ["B", "4e", 0.042, 0.665, 0.8271], ["B", "4e", 0.4507, 0.1687, 0.1054], ["O", "4e", 0.0849, 0.7144, 0.7156], ["O", "4e", 0.1134, 0.209, 0.6808], ["O", "4e", 0.1659, 0.5624, 0.9507], ["O", "4e", 0.2994, 0.0665, 0.0583], ["O", "4e", 0.4371, 0.6776, 0.2446], ["O", "4e", 0.4924, 0.2219, 0.5107]], "relaxed_in": "r²SCAN", "starting_structure": "a guess, made by putting other elements into another crystal's structure, with its cell estimated from like compounds, by learned potentials and a fit to DFT's volumes"}, "values": {"filled_shells": {"Cm 6d": {"electrons_per_atom": 1.1, "centre_eV": -3.62, "lower_mark_eV": -5.9, "upper_mark_eV": -1.3}, "Cm 5f": {"electrons_per_atom": 7.1, "centre_eV": -0.78, "lower_mark_eV": -2.1, "upper_mark_eV": -0.3}, "B 2p": {"electrons_per_atom": 1.0, "centre_eV": -4.81, "lower_mark_eV": -5.5, "upper_mark_eV": -3.8}, "O 2p": {"electrons_per_atom": 5.0, "centre_eV": -3.17, "lower_mark_eV": -5.8, "upper_mark_eV": -1.3}}, "shares_within_0.3_eV_of_the_valence_band_top_percent": {"Cm 5f": 57, "O 2p": 39, "Cm 6d": 2, "the rest": 1}, "shares_within_0.3_eV_of_the_conduction_band_bottom_percent": {"Cm 5f": 95, "O 2p": 1, "Cm 6d": 1, "the rest": 2}, "shares_of_the_highest_filled_state_percent": {"Cm 5f": 55, "O 2p": 42, "Cm 6d": 2, "the rest": 1}, "shares_of_the_lowest_empty_state_percent": {"Cm 5f": 96, "O 2p": 1, "B 2p": 1, "Cm 6d": 1, "the rest": 1}}, "ground_state": {"method": "r²SCAN", "program": "our DFT code", "energy_above_hull_meV_per_atom": 0, "magnetic_order": "antiferromagnetic"}, "notes_on_the_results": {"notes": ["The remaining notes are on the crystal's structure and ground state.", "The ground state's band edges weren't searched for again with spin–orbit coupling, so its gap with that may be too wide."]}, "run_times": {"this_property": ["Our DFT code, r²SCAN single point with density of states (48 atoms, 36 k-points, 378-point k-mesh for the density of states, spin-polarised): 10 min on 16 vCPUs (Intel Xeon)."]}}